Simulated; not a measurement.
{"series": "Core-level shifts of Re in bulk 2H-MoS₂", "what_changes": "its site, its partner and the charge", "about": "These values are gathered from the members' own records, and the series may have further members that aren't given here. A pair of members is compared in the methods that have both. The methods disagree on it if two put it in opposite orders, each by more than any stated margin, and it's otherwise too close to tell if one is within that margin. Signs are counted likewise. A percentage is null where the mean size is within the margin. Agreement between methods doesn't show that they're right.", "quantities": [{"quantity": "its Re 4f shift, against the line of Re_Mo(+1) in the same crystal, in eV", "methods_and_checks": ["Each is a ΔSCF shift in VASP, with a whole core hole, on r²SCAN's structure in a cell of 120 sites, and is positive for a higher binding energy. A small v is a vacancy. This method missed its lab check: r²SCAN's shifts of hosts' atoms were a mean 56% off those measured for the same bonds at surfaces, at interfaces and in films, mostly too large at charged defects and too small at neutral ones, and its shifts of guests were 89% off. That of Si–H in silicon had the wrong sign, and no metal's line was checked. Re's PAW file holds its 5s shell frozen. It wasn't tested, but in our tests on gas molecules such files made Hf's, Ta's and Pt's 4f shifts 20, 16 and 3% larger than all-electron ΔSCF's in PySCF."], "members": [{"member": "C_S–Re_Mo(+1)", "note": "The Re has 1 C at 2.01 Å and 5 S at 2.39 to 2.40 Å.", "r²SCAN": -0.17, "PBEsol": -0.18}, {"member": "C_S–Re_Mo(-1)", "note": "The Re has 1 C at 1.97 Å and 5 S at 2.40 to 2.41 Å.", "r²SCAN": -1.07, "HSE06": -1.07, "PBEsol": -1.05}, {"member": "Cl_S–Re_Mo(0)", "note": "The Re has 5 S at 2.31 to 2.38 Å.", "r²SCAN": -1.51, "PBEsol": -1.44}, {"member": "F_S–Re_Mo(0)", "note": "The Re has 5 S at 2.31 to 2.37 Å and 1 F at 2.94 Å.", "r²SCAN": -1.49, "PBEsol": -1.42}, {"member": "N_S–Re_Mo(0)", "note": "The Re has 1 N at 2.02 Å and 5 S at 2.39 to 2.40 Å.", "r²SCAN": -0.35, "PBEsol": -0.34}, {"member": "P_S–Re_Mo(0)", "note": "The Re has 5 S at 2.37 to 2.39 Å and 1 P at 2.42 Å.", "r²SCAN": -0.69, "HSE06": -0.73, "PBEsol": -0.67}, {"member": "Re_Mo–H_i(0)", "note": "The Re has 6 S at 2.33 to 2.87 Å.", "r²SCAN": -1.35, "PBEsol": -1.28}, {"member": "Re_Mo–Se_S(+1)", "note": "The Re has 5 S at 2.38 Å and 1 Se at 2.50 Å.", "r²SCAN": -0.09, "HSE06": -0.11, "PBEsol": -0.09}, {"member": "Re_Mo–Se_S(-1)", "note": "The Re has 5 S at 2.34 to 2.42 Å, 1 Se at 2.54 Å and 2 Mo at 2.95 to 2.99 Å.", "r²SCAN": -1.74, "PBEsol": -1.62}, {"member": "Re_Mo–v_Mo(-1)", "note": "The Re has 6 S at 2.36 to 2.39 Å.", "r²SCAN": -1.42, "HSE06": -1.47, "PBEsol": -1.36}], "agreement": {"margin": 0.1, "all methods": {"on_each_member's_sign": {"agree": 9, "disagree": 0, "too_close_to_tell": 1}, "on_each_pair's_order": {"agree": 40, "disagree": 0, "too_close_to_tell": 5}}, "PBEsol against r²SCAN": {"on_each_member's_sign": {"agree": 9, "disagree": 0, "too_close_to_tell": 1}, "on_each_pair's_order": {"agree": 40, "disagree": 0, "too_close_to_tell": 5}, "mean_difference": 0.043, "mean_absolute_difference_as_percent_of_the_mean_size": 4.6, "mean_absolute_difference_in_changes_between_members_as_percent_of_their_mean_size": 6.6}, "HSE06 against r²SCAN": {"on_each_member's_sign": {"agree": 3, "disagree": 0, "too_close_to_tell": 1}, "on_each_pair's_order": {"agree": 6, "disagree": 0}, "mean_difference": -0.0275, "mean_absolute_difference_as_percent_of_the_mean_size": 3.4, "mean_absolute_difference_in_changes_between_members_as_percent_of_their_mean_size": 3.9}}}]}